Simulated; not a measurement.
{"material": "P6₃/mmc LiNbO₂(0001) on R-3 ZnPdF₆(0001)", "family": "junctions of semiconductors and insulators", "design": {"substrate": "ZnPdF6", "film": "LiNbO2", "fit": 1}, "method": "One abrupt interface between two stoichiometric slabs in vacuum, at 0 K, with the film strained to the substrate. Each crystal was relaxed beforehand in r²SCAN+rVV10 in VASP. The learned potential PET-MAD ranked its faces and endings, and with D3 chose the arrangement, and but for a ferromagnet set the film's thinning and inner displacements and each slab's far face, which DFT holds as they are. r²SCAN+rVV10 in our DFT code (PAW, 480 eV, dipole correction) relaxed up to 6 Å on each side of the interface, and the same atoms of each slab alone, for up to three pairs of endings. The values are those of the pair with the highest work of separation less what its two cuts cost in the potential. Band edges are those of the unstrained bulk crystals in HSE06, plus any spin–orbit shift from r²SCAN in VASP, lined up by the atoms' potentials in each slab's middle, and followed to the interface along any field there.", "check_against_measurements": {"summary": "The valence offsets were compared with published measurements on 103 pairs, whatever face was measured, and the conduction offsets on 40, many of them derived from measured gaps. They were 0.91 and 0.93 eV off (root mean square). Half of the valence offsets were within 0.38 eV, but 19 missed by over 1 eV, and the worst by 3.9 eV. Sorted afterwards, those with a face that is said to be made neutral by a partly filled plane, or with a warning of a field, did no better than predicting no change, and those with a gap of over 6 eV were about 1.2 eV off. The work and the dipole are unchecked. About a fifth of the library was added after this comparison: most of its magnets, ordered alloys and semimetals, every crystal of over 24 atoms, and those with Pr, Nd or a noble gas.", "properties": {"valence offset": {"bar": "missed, with a mean error in a change of 0.92 eV, against a bar of 0.35 and 1.76 for predicting no change", "least_change_taken_as_resolved": "0.95 eV"}, "conduction offset": {"bar": "missed, with a mean error in a change of 0.70 eV, against a bar of 0.35 and 1.42 for predicting no change", "least_change_taken_as_resolved": "0.95 eV"}}}, "warnings": ["Nothing tests whether the two crystals would react, or whether this interface could be grown. Other faces, endings or oxygen contents can give very different values."], "caution": "Some of these results are doubtful; see the notes after them.", "substrate": {"formula": "ZnPdF6", "space_group": "R-3", "lattice_lengths_A": [4.864, 4.864, 13.649], "face": "(0001)", "cells_in_the_ending": 2, "outer_planes_before_relaxing": "Zn, F₆ at 1.2 Å, Pd₂ at 2.3 Å", "hse06_gap_eV": 3.9, "spin_orbit_coupling_included": true, "bare_ionisation_energy_eV": 11.53, "bare_electron_affinity_eV": 7.63}, "film": {"formula": "LiNbO2", "space_group": "P6_3/mmc", "lattice_lengths_A": [2.896, 2.896, 10.366], "face": "(0001)", "cells_in_the_ending": 2, "outer_planes_before_relaxing": "Li, O₂ at 1.3 Å, Nb₂ at 2.6 Å", "hse06_gap_eV": 2.36, "spin_orbit_coupling_included": true, "bare_ionisation_energy_eV": 1.44, "bare_electron_affinity_eV": -0.91}, "fit": "6 cells of LiNbO₂(0001) on 2 of ZnPdF₆(0001), with [01-10] along [11-20], in 41.0 Å² and 160 atoms; the film is strained by −3.0% and −3.0% in the plane and +1.2% along its normal", "values": {"valence_offset_eV": 3.06, "conduction_offset_eV": 1.52, "work_of_separation_J_per_m2": 2.92, "shortest_distance_across_A": 1.8, "interface_dipole_eV": -7.03, "alignment": "staggered (type II), with the lower conduction edge in ZnPdF₆ and the higher valence edge in LiNbO₂"}, "standard_errors": {}, "definitions": {"valence_offset_eV": "The film's valence edge less the substrate's.", "conduction_offset_eV": "The film's conduction edge less the substrate's.", "work_of_separation_J_per_m2": "The energy to part the interface into two relaxed slabs, with the film still strained.", "shortest_distance_across_A": "The shortest distance between an atom of the substrate and one of the film.", "interface_dipole_eV": "How far joining raises the film's levels against the substrate's, from where a common vacuum level puts them."}, "search": ["the learned potential PET-MAD, with D3's dispersion, relaxed 32 placings, and has a work of separation of 3.71 J/m² for this one", "ZnPdF₆(0001) is made neutral by a partly filled outer plane, and ends, before relaxing and in 2 cells of its face, in Zn, F₆ at 1.2 Å, Pd₂ at 2.3 Å", "LiNbO₂(0001) is made neutral by a partly filled outer plane, and ends, before relaxing and in 2 cells of its face, in Li, O₂ at 1.3 Å, Nb₂ at 2.6 Å"], "other_endings": [], "bonding": "shortest distance across 1.80 Å (Li–F, the film's atom first); contacts within 1.17 times their covalent radii and 0.7 Å of both atoms' shortest: Li–F 22.0 per nm² at 1.80–2.12 Å", "structure": {"cell_A": [[-2.432, 4.213, 0.0], [-7.297, -4.213, 0.0], [0.0, 0.0, 51.2]], "symbols": "Zn F F F F F F Pd Pd F F F F F F Zn Zn F F F F F F Pd Pd F F F F F F Zn Zn F F F F F F Pd Pd F F F F F F Zn Zn F F F F F F Pd Pd F F F F F F Zn Li O O Nb Nb O O Li Li O O Nb Nb O O Li Li O O Nb Nb O O Li Li O O Nb Nb O O Li Li O O Nb Nb O O Li Li O O Nb Nb O O Li Li O O Nb Nb O O Li Li O O Nb Nb O O Li Li O O Nb Nb O O Li Li O O Nb Nb O O Li Li O O Nb Nb O O Li Li O O Nb Nb O O Li", "substrate_atoms": 64, "positions_from_the_learned_potential_A": [[-4.81, -2.77, 7.43], [-3.09, -0.06, 6.64], [-5.51, 1.53, 6.58], [-3.21, 2.84, 6.71], [-8.18, -0.1, 6.61], [-0.92, 1.42, 6.66], [-5.94, -1.47, 6.52], [-4.74, 2.87, 7.73], [-7.46, -1.48, 7.7], [-4.09, 1.43, 8.92], [-1.61, -0.02, 8.92], [-4.06, -1.4, 8.77], [-6.5, -2.8, 8.78], [-6.56, -0.01, 8.77], [-1.61, 2.78, 8.95], [-4.85, 0.02, 10.06], [-2.45, 4.2, 10.09], [-3.2, 2.77, 11.2], [-3.23, 0.06, 11.2], [-0.87, 1.39, 11.2], [-5.63, -1.45, 11.2], [-8.09, 0.06, 11.2], [-5.73, 1.39, 11.2], [-2.43, 1.4, 12.32], [-4.86, -2.81, 12.32], [-1.66, 0.04, 13.44], [-1.64, 2.75, 13.44], [-4.0, 1.42, 13.44], [-6.53, 0.04, 13.44], [-4.07, -1.46, 13.44], [-6.43, -2.79, 13.44], [-2.43, -1.4, 14.59], [-7.3, -1.4, 14.59], [-8.06, -2.85, 15.75], [-3.23, 2.87, 15.75], [-8.17, -0.02, 15.75], [-5.63, 1.36, 15.75], [-5.66, -1.35, 15.75], [-3.3, -0.02, 15.75], [-0.0, 0.0, 16.87], [-4.86, 0.0, 16.87], [-1.66, 2.85, 17.99], [-6.5, -2.87, 17.99], [-1.56, 0.02, 17.99], [-4.1, -1.36, 17.99], [-4.07, 1.35, 17.99], [-6.43, 0.02, 17.99], [-2.43, 1.37, 19.04], [-4.86, -2.77, 19.13], [-8.25, 0.04, 20.28], [-0.98, 1.44, 20.64], [-5.82, -1.34, 20.63], [-3.19, 0.11, 20.54], [-5.86, 1.48, 20.4], [-3.4, 2.74, 20.03], [-7.58, -1.16, 21.6], [-1.49, -0.52, 21.57], [-6.89, -2.39, 22.96], [-6.79, 0.32, 22.69], [-2.08, 3.33, 22.5], [-4.43, 1.97, 22.78], [-1.96, 0.44, 23.18], [-4.36, -0.88, 22.97], [-4.89, 0.39, 21.63], [-7.6, -1.04, 44.68], [-1.94, 3.19, 43.82], [-6.82, -2.4, 43.75], [-3.57, 3.22, 42.47], [-1.13, 1.79, 42.42], [-1.95, 3.22, 41.11], [-6.81, -2.42, 41.08], [-7.62, -1.0, 39.84], [-0.32, 0.39, 39.84], [-3.57, 3.21, 38.57], [-1.14, 1.8, 38.57], [-1.95, 3.2, 37.22], [-6.81, -2.41, 37.22], [-3.57, 3.21, 35.88], [-1.14, 1.8, 35.88], [-7.62, -1.01, 34.6], [-0.33, 0.4, 34.6], [-1.95, 3.21, 33.32], [-6.81, -2.41, 33.32], [-3.57, 3.21, 31.98], [-1.14, 1.8, 31.98], [-1.95, 3.21, 30.63], [-6.81, -2.41, 30.63], [-7.62, -1.0, 29.32], [-0.32, 0.4, 29.33], [-3.56, 3.2, 28.09], [-1.13, 1.81, 28.11], [-1.94, 3.2, 26.73], [-6.81, -2.41, 26.75], [-3.57, 3.22, 25.49], [-1.13, 1.78, 25.52], [-0.29, 0.45, 23.95], [-2.74, 1.77, 44.68], [-4.37, 1.79, 43.82], [-1.96, 0.41, 43.75], [-6.01, 1.81, 42.47], [-3.56, 0.39, 42.42], [-4.39, 1.82, 41.11], [-1.94, 0.39, 41.08], [-2.76, 1.81, 39.84], [-2.75, -1.01, 39.84], [-6.0, 1.8, 38.57], [-3.57, 0.4, 38.57], [-4.38, 1.8, 37.22], [-1.95, 0.4, 37.22], [-6.0, 1.8, 35.88], [-3.57, 0.4, 35.88], [-2.76, 1.8, 34.6], [-2.76, -1.01, 34.6], [-4.38, 1.8, 33.32], [-1.95, 0.4, 33.32], [-6.0, 1.8, 31.98], [-3.57, 0.4, 31.98], [-4.38, 1.8, 30.63], [-1.95, 0.4, 30.63], [-2.76, 1.81, 29.33], [-2.76, -1.01, 29.33], [-6.0, 1.79, 28.08], [-3.57, 0.4, 28.11], [-4.37, 1.8, 26.73], [-1.95, 0.4, 26.76], [-6.0, 1.82, 25.48], [-3.55, 0.38, 25.52], [-2.86, -1.02, 23.93], [-5.17, 0.36, 44.68], [-6.8, 0.38, 43.82], [-4.39, -1.0, 43.75], [-8.44, 0.41, 42.47], [-6.0, -1.01, 42.42], [-6.82, 0.41, 41.11], [-4.37, -1.02, 41.08], [-5.19, 0.4, 39.84], [-5.19, -2.42, 39.84], [-8.43, 0.4, 38.57], [-6.0, -1.01, 38.57], [-6.81, 0.4, 37.22], [-4.38, -1.01, 37.22], [-8.43, 0.4, 35.88], [-6.0, -1.01, 35.88], [-5.19, 0.4, 34.6], [-5.19, -2.41, 34.6], [-6.81, 0.4, 33.32], [-4.38, -1.01, 33.32], [-8.44, 0.4, 31.98], [-6.0, -1.01, 31.98], [-6.81, 0.4, 30.63], [-4.38, -1.01, 30.63], [-5.19, 0.4, 29.32], [-5.19, -2.41, 29.32], [-8.42, 0.39, 28.08], [-6.01, -1.0, 28.1], [-6.81, 0.4, 26.71], [-4.38, -1.0, 26.75], [-8.45, 0.41, 25.47], [-5.99, -1.02, 25.52], [-5.12, -2.4, 23.41]], "relaxed_positions_A": [[-4.81, -2.77, 7.43], [-3.09, -0.06, 6.64], [-5.51, 1.53, 6.58], [-3.21, 2.84, 6.71], [-8.18, -0.1, 6.61], [-0.92, 1.42, 6.66], [-5.94, -1.47, 6.52], [-4.74, 2.87, 7.73], [-7.46, -1.48, 7.7], [-4.09, 1.43, 8.92], [-1.61, -0.02, 8.92], [-4.06, -1.4, 8.77], [-6.5, -2.8, 8.78], [-6.56, -0.01, 8.77], [-1.61, 2.78, 8.95], [-4.85, 0.02, 10.06], [-2.45, 4.2, 10.09], [-3.2, 2.77, 11.2], [-3.23, 0.06, 11.2], [-0.87, 1.39, 11.2], [-5.63, -1.45, 11.2], [-8.09, 0.06, 11.2], [-5.73, 1.39, 11.2], [-2.43, 1.4, 12.32], [-4.86, -2.81, 12.32], [-1.66, 0.04, 13.44], [-1.64, 2.75, 13.44], [-4.0, 1.42, 13.44], [-6.53, 0.04, 13.44], [-4.07, -1.46, 13.44], [-6.43, -2.79, 13.44], [-2.43, -1.4, 14.59], [-7.3, -1.4, 14.59], [-8.06, -2.85, 15.75], [-3.23, 2.87, 15.75], [-8.17, -0.02, 15.75], [-5.63, 1.36, 15.75], [-5.66, -1.35, 15.75], [-3.3, -0.02, 15.75], [0.0, 0.0, 16.87], [-4.86, 0.0, 16.87], [-1.66, 2.85, 17.99], [-6.5, -2.87, 17.99], [-1.56, 0.02, 17.99], [-4.1, -1.36, 17.99], [-4.07, 1.35, 17.99], [-6.43, 0.02, 17.99], [-2.43, 1.37, 19.08], [-4.86, -2.75, 19.2], [-8.18, -0.04, 20.26], [-0.92, 1.37, 20.64], [-5.72, -1.41, 20.56], [-3.18, 0.12, 20.49], [-5.75, 1.45, 20.33], [-3.31, 2.81, 20.02], [-7.5, -1.22, 21.61], [-1.44, -0.49, 21.59], [-6.83, -2.41, 22.99], [-6.75, 0.31, 22.62], [-2.02, 3.33, 22.47], [-4.36, 2.02, 22.65], [-1.94, 0.45, 23.18], [-4.33, -0.93, 22.95], [-4.85, 0.34, 21.6], [-7.59, -1.04, 44.66], [-1.92, 3.19, 43.8], [-6.81, -2.4, 43.73], [-3.56, 3.21, 42.45], [-1.12, 1.79, 42.4], [-1.94, 3.22, 41.09], [-6.79, -2.42, 41.06], [-7.61, -1.0, 39.82], [-0.31, 0.39, 39.82], [-3.55, 3.2, 38.54], [-1.12, 1.8, 38.54], [-1.93, 3.2, 37.2], [-6.8, -2.41, 37.2], [-3.55, 3.2, 35.86], [-1.12, 1.8, 35.86], [-7.61, -1.01, 34.58], [-0.31, 0.4, 34.58], [-1.94, 3.2, 33.3], [-6.8, -2.41, 33.3], [-3.56, 3.2, 31.96], [-1.12, 1.8, 31.96], [-1.93, 3.21, 30.61], [-6.8, -2.41, 30.61], [-7.61, -1.0, 29.33], [-0.31, 0.39, 29.33], [-3.55, 3.2, 28.06], [-1.12, 1.8, 28.07], [-1.93, 3.19, 26.7], [-6.8, -2.41, 26.72], [-3.56, 3.23, 25.44], [-1.11, 1.78, 25.49], [-0.26, 0.43, 24.01], [-2.72, 1.77, 44.66], [-4.36, 1.78, 43.8], [-1.94, 0.41, 43.73], [-5.99, 1.81, 42.45], [-3.55, 0.39, 42.4], [-4.37, 1.81, 41.09], [-1.93, 0.39, 41.06], [-2.74, 1.81, 39.82], [-2.74, -1.01, 39.82], [-5.99, 1.8, 38.54], [-3.55, 0.4, 38.54], [-4.36, 1.8, 37.2], [-1.93, 0.39, 37.2], [-5.99, 1.8, 35.86], [-3.55, 0.4, 35.86], [-2.74, 1.8, 34.58], [-2.74, -1.01, 34.58], [-4.37, 1.8, 33.3], [-1.94, 0.4, 33.3], [-5.99, 1.8, 31.96], [-3.56, 0.4, 31.96], [-4.37, 1.8, 30.61], [-1.93, 0.4, 30.61], [-2.75, 1.8, 29.33], [-2.74, -1.01, 29.33], [-5.99, 1.8, 28.04], [-3.56, 0.4, 28.07], [-4.36, 1.79, 26.69], [-1.93, 0.4, 26.73], [-5.99, 1.83, 25.42], [-3.54, 0.38, 25.49], [-2.83, -1.02, 23.96], [-5.15, 0.36, 44.66], [-6.79, 0.38, 43.8], [-4.37, -1.0, 43.73], [-8.42, 0.41, 42.45], [-5.98, -1.02, 42.4], [-6.8, 0.41, 41.09], [-4.36, -1.02, 41.06], [-5.18, 0.4, 39.82], [-5.17, -2.42, 39.82], [-8.42, 0.4, 38.54], [-5.99, -1.01, 38.54], [-6.8, 0.39, 37.2], [-4.36, -1.01, 37.2], [-8.42, 0.4, 35.86], [-5.99, -1.01, 35.86], [-5.18, 0.4, 34.58], [-5.18, -2.41, 34.58], [-6.8, 0.4, 33.3], [-4.37, -1.01, 33.3], [-8.42, 0.4, 31.96], [-5.99, -1.01, 31.96], [-6.8, 0.4, 30.61], [-4.37, -1.01, 30.61], [-5.18, 0.4, 29.32], [-5.17, -2.42, 29.33], [-8.41, 0.39, 28.05], [-5.99, -1.0, 28.06], [-6.8, 0.4, 26.68], [-4.37, -1.0, 26.72], [-8.44, 0.41, 25.42], [-5.98, -1.02, 25.48], [-5.07, -2.44, 23.56]], "largest_force_eV_per_A": 0.039}, "notes_on_the_results": {"known_limit": "The crystals have begun to react or mix, which the values include, where atoms have lost at least half of their shortest bonds to their own crystal and are bonded to the other: 1 F of ZnPdF₆ (from Pd to Li). Our DFT code often warns that a k-mesh, which is shifted off Γ, lacks the crystal's symmetry. For 107 bulk crystals with that warning, the HSE06 gaps were within 0.1 eV of VASP's. Its effect on the slabs is untested.", "warnings": ["Alone, the slab of ZnPdF₆ has states deep in its gap, as a face that isn't fully reconstructed does. Its bare levels, the dipole and the work may therefore be far from a real surface's.", "In the slab of LiNbO₂, the elements' potentials have shifted from the bulk's by amounts that differ by 0.30 eV, and their mean places its edges.", "Alone, the slab of LiNbO₂ has states deep in its gap, as a face that isn't fully reconstructed does. Its bare levels, the dipole and the work may therefore be far from a real surface's.", "The joined cell has next to no gap in r²SCAN, so the offsets depend on how the states there are filled.", "The interface has rearranged, moving an atom of Zn in ZnPdF₆ by 2.1 Å. The work includes that, and another search could end elsewhere."]}, "run_times": ["structure search with the learned potential PET-MAD and D3 (160 atoms): 344 s on 16 vCPUs (AMD EPYC).", "r²SCAN+rVV10 potentials and edges of a bulk crystal in our DFT code, 2 runs (8 atoms): 8 s each on 16 vCPUs (AMD EPYC).", "HSE06 band edges of a bulk crystal in our DFT code, 2 runs (8 atoms): 5 to 15 s each on 16 vCPUs (AMD EPYC).", "r²SCAN+rVV10 relaxation of a slab in our DFT code, 2 runs (64 to 160 atoms): 455 to 540 s each on 16 vCPUs (AMD EPYC, Intel Xeon).", "r²SCAN+rVV10 single point of a slab in our DFT code, 2 runs (64 to 160 atoms): 36 to 335 s each on 16 vCPUs (AMD EPYC, Intel Xeon).", "r²SCAN+rVV10 relaxation of a slab in our DFT code (96 atoms): 129 s on 16 vCPUs (AMD EPYC).", "r²SCAN+rVV10 single point of a slab in our DFT code (96 atoms): 202 s on 16 vCPUs (AMD EPYC)."]}